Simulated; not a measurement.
{"formula": "Y3Rh9Sn3As2", "space_group": "P-62m", "property": "orbital make-up of the electronic states", "method": {"name": "r²SCAN, with Löwdin's projections of the states", "program": "our DFT code", "known_error": "In our tests on 61 crystals, our DFT code and VASP agreed within 0.05 eV on a centre and 1 point on a share nine times in ten, but another choice of orbitals often changes a share by 10 to 60% of itself, and typically moves a centre by 0.1 eV, or by 0.3 for an early metal's d and 0.7 for a metal's p."}, "notes": ["Our DFT code projects the states on free atoms' orbitals, made orthogonal by Löwdin's method, and our own script averages over energy, so counts and shares are approximate.", "A shell's centre is the mean energy of the middle 80% of its filled states, over all its element's atoms, and its marks are the means around their 10% and 90% points. Its count includes its share of the bonds, so a formally empty shell has one too.", "Energies are from the Fermi level, and states are counted down to −12 eV, or −17 for Y 4d, Sn 5s, Sn 5p, As 4s and As 4p. A shell may have gaps between its marks, so its centre is a mean and needn't be a level. Weight in a distant band can pull a mark far out, and the centre too.", "Densities of states are of both spins, and are converged to about 5%, except beside narrow peaks and in dips. Those at the Fermi level are averaged over about 0.1 eV, so beside a steep edge they take in its tail.", "The rest of the states lies in shells that aren't named, such as most elements' outer s, or in no orbital, as between the atoms. Most metals' empty p shells aren't projected on, so their neighbours' counts and shares take in part of that weight.", "The d shell of Y is wide enough to take in part of the neighbours' states, so its weight in the filled states and at the Fermi level can be too high.", "These states are calculated without spin–orbit coupling, which would split Sn 5p."], "values": {"filled_shells": {"Y 4d": {"electrons_per_atom": 2.0, "centre_eV": -3.08, "lower_mark_eV": -7.2, "upper_mark_eV": -0.9}, "Rh 4d": {"electrons_per_atom": 8.4, "centre_eV": -2.79, "lower_mark_eV": -4.9, "upper_mark_eV": -1.3}, "Sn 5s": {"electrons_per_atom": 1.3, "centre_eV": -8.55, "lower_mark_eV": -9.6, "upper_mark_eV": -4.6}, "Sn 5p": {"electrons_per_atom": 2.6, "centre_eV": -3.82, "lower_mark_eV": -6.0, "upper_mark_eV": -1.2}, "As 4s": {"electrons_per_atom": 1.5, "centre_eV": -12.96, "lower_mark_eV": -13.4, "upper_mark_eV": -7.6}, "As 4p": {"electrons_per_atom": 3.4, "centre_eV": -5.41, "lower_mark_eV": -6.8, "upper_mark_eV": -2.0}}, "states_at_the_fermi_level_per_eV_per_atom": 0.41, "mean_states_per_eV_per_atom_in_ranges_from_the_fermi_level": {"−1.5 to 0 eV": 0.61, "−0.3 to 0 eV": 0.28, "0 to 0.3 eV": 0.42, "0 to 1.5 eV": 0.59}, "shares_at_the_fermi_level_percent": {"Rh 4d": 45, "Y 4d": 16, "Sn 5p": 8, "As 4p": 7, "Sn 5s": 4, "As 4s": 2, "the rest": 18}, "states_at_the_fermi_level_per_eV_per_atom_of_its_element": {"Y 4d": 0.37, "Rh 4d": 0.34, "Sn 5s": 0.084, "Sn 5p": 0.19, "As 4s": 0.072, "As 4p": 0.23}}, "structure": {"cell": {"a": 9.668, "c": 3.629}, "sites": [["Y", "3f", 0.3958, 0, 0], ["Rh", "3g", 0.1643, 0, 0.5], ["Rh", "6k", 0.1803, 0.7013, 0.5], ["Sn", "3f", 0.7624, 0, 0], ["As", "2c", "1/3", "2/3", 0]], "relaxed_in": "r²SCAN", "starting_structure": "a guess, made by putting other elements into another crystal's structure, and relaxing or resizing it with learned potentials"}, "ground_state": {"method": "r²SCAN", "program": "our DFT code", "energy_above_hull_meV_per_atom": 0, "magnetic_order": "none"}, "notes_on_the_results": {"notes": ["Within 1.5 eV of the Fermi level the density of states, per eV and atom and averaged over about 0.1 eV, is highest (1.43) at the lower end of that range. Within 1.5 eV of the Fermi level it is lowest (0.22) at −0.25 eV."]}, "run_times": {"this_property": ["Our DFT code, r²SCAN single point with density of states (17 atoms, 250 k-points, 1,152-point k-mesh for the density of states): 49 s on 16 vCPUs (AMD EPYC)."]}}